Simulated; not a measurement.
{"material": "amorphous Ge₁₇Ga₁₄As₉Se₃₁.₂Te₂₈.₈", "family": "chalcogenide glasses", "design": {"Ge": 17, "As": 9, "Sb": 0, "Si": 0, "Ga": 14, "chalcogens": {"Se": 52, "Te": 48}}, "nominal_atomic_percent": {"Ge": 17, "Ga": 14, "As": 9, "Se": 31.2, "Te": 28.8}, "method": "One small cell of this glass, which a learned potential quenched from the melt. r²SCAN-D3 in the DFT code relaxed the atoms without spin, in a cell whose volume the potential had set, and HSE06 was run on the result. A gap lies between a cell's highest filled and lowest empty levels at Γ. The gap without tail states leaves about four orbitals per hundred atoms out of each band. The formation energy is from the elements' crystals, with no correction. The quench is many orders of magnitude faster than any real melt's, and the glass has no hydrogen or pores, so a deposited film may be denser or lighter. This composition may crystallise or unmix when it is really melted. In tests r²SCAN-D3 lowered the potential's resting cells by 20 to 75 meV/atom, so the potential's structures are approximate.", "check_against_measurements": "None of these values has been checked against measurements.", "atoms_in_the_cell": {"As": 7, "Ga": 11, "Ge": 14, "Se": 25, "Te": 23}, "shows_crystalline_order": false, "formation_energy_ev_per_atom": -0.173, "r2scan_gap_ev": 0.743, "r2scan_gap_without_tail_states_ev": 1.118, "hse06_gap_ev": 1.115, "hse06_gap_without_tail_states_ev": 1.504, "relaxation": {"converged": true, "steps": 24, "energy_change_ev": -2.296, "largest_force_left_ev_per_angstrom": 0.045}, "structure_from_the_learned_potential": {"cubic_cell_side_angstrom": 13.515, "positions_angstrom": {"As": [[13.417, 2.861, 5.656], [2.152, 1.216, 1.785], [7.134, 9.947, 13.355], [11.712, 13.015, 5.383], [1.495, 8.018, 5.343], [13.346, 2.337, 1.832], [11.87, 2.424, 8.553]], "Ga": [[10.578, 9.696, 3.949], [5.219, 9.489, 6.555], [7.723, 2.785, 2.226], [4.618, 2.501, 4.584], [4.634, 8.213, 3.115], [4.305, 7.307, 12.89], [12.659, 2.073, 11.926], [5.772, 13.137, 6.627], [6.789, 1.077, 9.993], [8.011, 7.445, 4.571], [4.774, 5.787, 6.144]], "Ge": [[5.618, 2.139, 0.996], [0.932, 8.969, 13.117], [8.707, 10.493, 6.938], [12.241, 4.891, 8.524], [0.282, 12.625, 10.645], [0.08, 10.382, 3.102], [12.993, 8.446, 9.293], [4.397, 2.109, 12.219], [6.52, 12.372, 13.057], [5.499, 4.89, 9.909], [7.66, 10.891, 9.216], [8.364, 1.703, 6.42], [7.602, 5.354, 12.796], [7.116, 9.085, 11.008]], "Se": [[8.577, 13.025, 9.835], [7.211, 3.499, 11.04], [3.314, 3.949, 5.915], [1.239, 10.44, 5.187], [4.092, 0.213, 5.026], [4.964, 9.25, 0.729], [2.287, 1.107, 12.933], [8.492, 9.163, 3.03], [5.932, 6.311, 3.945], [13.326, 3.789, 13.452], [3.489, 7.793, 6.97], [3.72, 3.11, 2.248], [5.076, 13.396, 11.213], [11.611, 11.863, 3.095], [7.398, 8.389, 6.787], [7.033, 2.991, 4.603], [0.451, 5.285, 7.04], [3.558, 3.634, 10.371], [6.029, 1.719, 7.826], [2.403, 7.343, 3.239], [1.975, 6.85, 13.311], [10.853, 9.69, 6.325], [6.46, 5.163, 7.741], [5.3, 11.31, 8.242], [5.472, 5.426, 0.282]], "Te": [[12.453, 13.184, 12.861], [1.457, 9.831, 10.685], [10.432, 2.68, 10.702], [4.995, 10.465, 4.215], [1.721, 10.902, 1.19], [10.008, 5.962, 7.713], [10.927, 9.937, 10.341], [4.921, 7.63, 10.372], [10.997, 1.963, 4.746], [8.03, 12.598, 5.358], [11.882, 8.666, 0.089], [0.716, 0.285, 5.257], [9.914, 5.684, 4.981], [0.404, 4.239, 3.495], [9.303, 0.707, 2.074], [9.163, 4.718, 1.281], [5.358, 13.129, 1.716], [8.783, 0.193, 12.952], [11.902, 12.048, 8.87], [12.86, 6.143, 10.712], [8.857, 7.149, 11.298], [12.375, 8.008, 2.794], [0.661, 1.879, 9.724]]}}, "structure_relaxed_by_dft": {"cubic_cell_side_angstrom": 13.515, "positions_angstrom": {"As": [[12.905, 3.388, 5.405], [2.014, 0.965, 2.025], [6.798, 9.766, 12.892], [11.612, 13.36, 5.262], [1.705, 8.131, 5.417], [13.384, 2.295, 1.806], [11.568, 2.588, 8.672]], "Ga": [[10.703, 9.731, 4.143], [5.383, 9.706, 6.442], [7.619, 2.277, 1.97], [4.635, 2.499, 4.549], [4.837, 8.364, 3.224], [4.066, 6.938, 13.137], [12.623, 2.11, 12.02], [5.664, 13.387, 6.668], [6.623, 1.366, 9.713], [8.212, 7.653, 4.754], [4.923, 5.923, 6.114]], "Ge": [[5.415, 2.163, 0.779], [1.033, 9.008, 13.249], [8.786, 10.804, 7.145], [12.423, 4.893, 8.477], [0.24, 12.642, 11.09], [0.295, 10.402, 3.357], [0.381, 8.242, 9.265], [4.072, 1.892, 12.225], [6.337, 12.214, 12.42], [5.259, 4.791, 9.935], [7.712, 11.291, 9.416], [8.622, 2.076, 5.978], [7.522, 5.013, 12.915], [6.812, 8.626, 10.603]], "Se": [[8.618, 0.133, 9.495], [7.204, 3.609, 10.772], [3.429, 4.188, 5.656], [1.36, 10.58, 5.459], [4.04, 0.244, 4.948], [4.871, 9.004, 0.657], [2.395, 0.446, 13.173], [8.663, 9.277, 3.094], [6.182, 6.49, 4.041], [0.351, 3.602, 13.409], [3.678, 7.97, 6.956], [3.559, 2.869, 2.197], [4.86, 0.038, 10.843], [11.82, 11.881, 3.268], [7.538, 8.68, 6.897], [7.0, 3.019, 4.204], [0.582, 4.97, 6.81], [3.27, 3.525, 10.673], [5.585, 1.983, 7.729], [2.591, 7.539, 3.28], [1.74, 6.755, 0.129], [10.92, 10.017, 6.518], [6.42, 5.404, 7.909], [5.381, 11.446, 8.201], [5.451, 5.137, 0.539]], "Te": [[12.243, 13.385, 13.267], [1.943, 9.728, 10.933], [10.525, 3.224, 10.987], [5.13, 10.696, 4.125], [1.838, 10.937, 1.358], [10.184, 6.184, 8.01], [11.593, 9.183, 10.417], [4.427, 7.225, 10.584], [10.489, 1.822, 3.967], [8.037, 12.865, 5.514], [11.935, 8.94, 13.241], [0.54, 0.882, 5.422], [10.063, 5.852, 5.274], [0.406, 4.404, 3.268], [8.194, 13.206, 1.894], [9.313, 3.901, 0.887], [5.318, 12.946, 1.259], [8.728, 13.319, 12.474], [11.849, 11.79, 9.478], [0.04, 5.898, 10.577], [8.65, 6.99, 11.779], [12.594, 8.132, 3.231], [0.329, 1.562, 9.673]]}}, "run_times": ["a learned potential's quench at 0.5 K/ps in LAMMPS, 4 melts to a run, 4 runs (399 to 400 atoms): 4,798 to 4,887 s each on 4 vCPUs (AMD EPYC).", "a learned potential's quench of 6 small cells in LAMMPS (80 atoms): 152 s on 4 vCPUs (AMD EPYC).", "r²SCAN-D3 relaxation, 6 runs (77 to 80 atoms): 117 to 941 s each on 16 vCPUs (AMD EPYC, Intel Xeon).", "r²SCAN-D3 single point, 6 runs (77 to 80 atoms): 9 to 11 s each on 16 vCPUs (AMD EPYC).", "HSE06 single point, 6 runs (77 to 80 atoms): 27 to 70 s each on 16 vCPUs (AMD EPYC, Intel Xeon)."]}